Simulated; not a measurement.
{"material": "Fm-3m BaF₂(110) on Fm-3m HfO₂(110)", "family": "junctions of semiconductors and insulators", "design": {"substrate": "HfO2 Fm-3m", "film": "BaF2", "fit": 1}, "method": "One abrupt interface between two stoichiometric slabs in vacuum, at 0 K, with the film strained to the substrate. Indices are on the axes of each space group's standard setting. Each crystal was relaxed beforehand in r²SCAN+rVV10 in VASP. The learned potential PET-MAD ranked its faces and endings, and with D3 chose the arrangement, and but for magnetic metals and some other magnets set the film's thinning and inner displacements and each slab's far face, which DFT holds as they are. r²SCAN+rVV10 in our DFT code (PAW, 480 eV, dipole correction) relaxed up to 6 Å on each side of the interface, and the same atoms of each slab alone, for up to three pairs of endings. The values are those of the pair with the highest work of separation less the cost of its two cuts, which is the potential's less what the bare slabs gain in DFT. Band edges are those of the unstrained bulk crystals in HSE06, plus any spin–orbit shift from r²SCAN in VASP, lined up by the atoms' potentials in each slab's middle, and followed to the interface along any field there.", "check_against_measurements": {"summary": "The valence offsets were compared with published measurements on 103 pairs, whatever face was measured, and the conduction offsets on 40, many of them derived from measured gaps. They were 0.91 and 0.93 eV off (root mean square). Half of the valence offsets were within 0.38 eV, but 19 missed by over 1 eV, and the worst by 3.9 eV. Sorted afterwards, those with a face that is said to be made neutral by a partly filled plane, or with a warning of a field, did no better than predicting no change, and those with a gap of over 6 eV were about 1.2 eV off. The work and the dipole are unchecked. About a fifth of the library was added after this comparison: most of its magnets, ordered alloys and semimetals, every crystal of over 24 atoms, and those with Pr, Nd or a noble gas.", "properties": {"valence offset": {"bar": "missed, with a mean error in a change of 0.92 eV, against a bar of 0.35 and 1.76 for predicting no change", "least_change_taken_as_resolved": "0.95 eV"}, "conduction offset": {"bar": "missed, with a mean error in a change of 0.70 eV, against a bar of 0.35 and 1.42 for predicting no change", "least_change_taken_as_resolved": "0.95 eV"}}}, "known_limit": "Our DFT code often warns that a k-mesh, which is shifted off Γ, lacks the crystal's symmetry. For 107 bulk crystals with that warning, the HSE06 gaps were within 0.1 eV of VASP's. Its effect on the slabs is untested.", "warnings": ["Nothing tests how far the two crystals would react in time, or whether this interface could be grown. Other faces, endings or oxygen contents can give very different values."], "caution": "Some of these results are doubtful; see the notes after them.", "substrate": {"formula": "HfO2", "space_group": "Fm-3m", "lattice_lengths_A": [5.038, 5.038, 5.038], "face": "(110)", "cells_in_the_ending": 1, "outer_planes_before_relaxing": "HfO₂, HfO₂ at 1.8 Å", "on_the_relaxed_bare_face": "each element's outermost atom lies at a depth of 0.0 Å for O and 0.3 Å for Hf", "hse06_gap_eV": 5.43, "r2scan_rvv10_gap_without_spin_orbit_coupling_eV": 4.29, "spin_orbit_coupling_included": true, "bare_ionisation_energy_eV": 6.62, "bare_electron_affinity_eV": 1.18}, "film": {"formula": "BaF2", "space_group": "Fm-3m", "lattice_lengths_A": [6.155, 6.155, 6.155], "face": "(110)", "cells_in_the_ending": 1, "outer_planes_before_relaxing": "BaF₂, BaF₂ at 2.2 Å", "on_the_relaxed_bare_face": "each element's outermost atom lies at a depth of 0.0 Å for F and 0.1 Å for Ba", "note": "The lattice lengths are the unstrained crystal's, and the bare levels the strained film's.", "hse06_gap_eV": 8.84, "r2scan_rvv10_gap_without_spin_orbit_coupling_eV": 7.31, "spin_orbit_coupling_included": true, "bare_ionisation_energy_eV": 8.22, "bare_electron_affinity_eV": -0.62}, "fit": "2 cells of BaF₂(110) on 3 of HfO₂(110), with [001] along [1-1-2], in 53.8 Å² and 153 atoms; the film is strained by +0.2% and +0.2% in the plane and −0.1% along its normal", "values": {"valence_offset_eV": -3.84, "conduction_offset_eV": -0.43, "work_of_separation_J_per_m2": 1.09, "shortest_distance_across_A": 2.12, "interface_dipole_eV": -2.23, "alignment": "staggered (type II), with the lower conduction edge in BaF₂ and the higher valence edge in HfO₂"}, "standard_errors": {}, "definitions": {"valence_offset_eV": "The film's valence edge less the substrate's.", "conduction_offset_eV": "The film's conduction edge less the substrate's.", "work_of_separation_J_per_m2": "The energy to part the interface into two relaxed slabs, with the film still strained.", "shortest_distance_across_A": "The shortest distance between an atom of the substrate and one of the film.", "interface_dipole_eV": "How far joining raises the film's levels against the substrate's, from where a common vacuum level puts them."}, "search": ["the learned potential PET-MAD, with D3's dispersion, relaxed 32 placings, and has a work of separation of 1.15 J/m² for this one", "HfO₂ ends, before relaxing and in one cell of its face, in HfO₂, HfO₂ at 1.8 Å", "BaF₂ ends, before relaxing and in one cell of its face, in BaF₂, BaF₂ at 2.2 Å"], "other_endings": [], "bonding": "shortest distance across 2.12 Å (F–Hf, the film's atom first); contacts within 1.17 times their covalent radii and 0.7 Å of both atoms' shortest: F–Hf 5.6 per nm² at 2.12–2.24 Å, Ba–O 7.4 per nm² at 2.56–3.03 Å", "structure": {"cell_A": [[3.562, 5.038, 0.0], [-7.125, 5.038, 0.0], [0.0, 0.0, 51.2]], "symbols": "Hf O O Hf O O Hf O O Hf O O Hf O O Hf O O Hf O O Hf O O Hf O O Hf O O Hf O O Hf O O Hf O O Hf O O Hf O O Hf O O Hf O O Hf O O Hf O O Hf O O Hf O O Hf O O Hf O O Hf O O Hf O O Hf O O Hf O O Hf O O Hf O O Hf O O Hf O O Hf O O Hf O O Ba F F Ba F F Ba F F Ba F F Ba F F Ba F F Ba F F Ba F F Ba F F Ba F F Ba F F Ba F F Ba F F Ba F F Ba F F Ba F F Ba F F Ba F F", "substrate_atoms": 99, "positions_from_the_learned_potential_A": [[0.0, 5.03, 7.01], [-1.78, 6.25, 6.76], [-5.34, 3.82, 6.75], [-1.78, 7.55, 8.41], [-3.56, 3.76, 8.58], [-3.56, 6.3, 8.58], [-3.56, 5.04, 10.43], [-1.78, 6.3, 10.36], [-5.34, 3.78, 10.36], [-1.78, 7.56, 12.15], [-3.56, 8.82, 12.15], [-0.0, 6.3, 12.15], [-3.56, 5.04, 13.93], [-1.78, 6.3, 13.93], [-1.78, 8.82, 13.93], [-1.78, 7.56, 15.71], [-3.56, 8.82, 15.71], [-3.56, 6.3, 15.71], [-3.56, 5.04, 17.49], [-1.78, 6.3, 17.49], [-1.78, 8.82, 17.49], [-1.78, 7.56, 19.27], [-3.56, 8.82, 19.27], [-3.56, 6.3, 19.27], [-3.56, 5.07, 21.0], [-1.8, 6.54, 21.08], [-5.33, 4.03, 21.0], [-1.8, 7.41, 23.08], [-3.56, 8.6, 22.82], [-3.52, 6.07, 22.89], [-3.63, 4.84, 24.49], [-1.73, 6.23, 24.79], [-1.84, 8.81, 24.64], [-3.56, 5.03, 7.01], [-5.34, 6.25, 6.76], [1.78, 3.82, 6.75], [-5.34, 7.55, 8.41], [-3.56, 8.8, 8.58], [0.0, 1.26, 8.58], [3.56, 5.04, 10.43], [-5.34, 6.3, 10.36], [1.78, 3.78, 10.36], [1.78, 2.52, 12.15], [0.0, 3.78, 12.15], [-3.56, 6.3, 12.15], [-0.0, 0.0, 13.93], [-5.34, 6.3, 13.93], [1.78, 3.78, 13.93], [1.78, 2.52, 15.71], [-0.0, 3.78, 15.71], [-0.0, 1.26, 15.71], [0.0, 0.0, 17.49], [-5.34, 6.3, 17.49], [1.78, 3.78, 17.49], [1.78, 2.52, 19.27], [0.0, 3.78, 19.27], [-0.0, 1.26, 19.27], [0.0, 0.01, 21.03], [-5.31, 6.53, 21.09], [1.76, 4.0, 21.05], [-5.32, 7.47, 22.97], [-0.0, 3.56, 22.92], [0.01, 1.07, 22.85], [-3.56, 10.0, 24.51], [-5.33, 6.26, 24.64], [1.84, 3.76, 24.68], [-3.56, 10.07, 7.01], [1.78, 6.25, 6.76], [-1.78, 3.82, 6.75], [-1.78, 2.52, 8.41], [0.0, 3.76, 8.58], [0.0, 6.3, 8.58], [-0.0, 5.04, 10.43], [-1.78, 1.26, 10.36], [-1.78, 3.78, 10.36], [-1.78, 2.52, 12.15], [-3.56, 3.78, 12.15], [-0.0, 1.26, 12.15], [0.0, 5.04, 13.93], [-1.78, 1.26, 13.93], [-1.78, 3.78, 13.93], [-1.78, 2.52, 15.71], [-3.56, 3.78, 15.71], [0.0, 6.3, 15.71], [-0.0, 5.04, 17.49], [-1.78, 1.26, 17.49], [-1.78, 3.78, 17.49], [-1.78, 2.52, 19.27], [-3.56, 3.78, 19.27], [0.0, 6.3, 19.27], [-0.01, 5.09, 20.99], [-1.79, 1.49, 21.1], [-1.78, 4.01, 21.05], [-1.78, 2.42, 23.04], [-3.57, 3.53, 22.89], [-0.05, 6.09, 22.84], [0.04, 4.93, 24.48], [1.75, 6.23, 24.63], [-1.8, 3.8, 24.79], [1.73, 2.71, 44.36], [0.77, 5.13, 44.43], [-0.87, 2.8, 44.45], [-1.83, 1.45, 42.39], [0.85, 1.46, 42.31], [2.62, 3.96, 42.3], [1.73, 2.71, 40.11], [0.84, 5.23, 40.15], [-0.94, 2.71, 40.15], [-1.83, 1.45, 37.95], [0.84, 1.45, 37.95], [2.62, 3.97, 37.95], [1.73, 2.71, 35.78], [0.84, 5.23, 35.78], [-0.94, 2.71, 35.78], [-1.83, 1.45, 33.61], [0.84, 1.45, 33.61], [2.62, 3.97, 33.61], [1.74, 2.72, 31.44], [0.85, 5.24, 31.39], [-0.95, 2.68, 31.35], [-1.79, 1.36, 29.22], [0.81, 1.49, 29.22], [2.51, 3.99, 29.26], [-5.37, 7.5, 26.92], [0.45, 4.81, 26.66], [0.01, 0.28, 26.59], [-1.83, 5.23, 44.36], [-2.79, 7.65, 44.43], [-4.43, 5.32, 44.45], [-5.39, 3.97, 42.39], [-2.72, 3.98, 42.31], [-0.94, 6.48, 42.3], [-1.83, 5.23, 40.11], [-2.72, 7.75, 40.15], [-4.5, 5.23, 40.15], [-5.39, 3.97, 37.95], [-2.72, 3.97, 37.95], [-0.94, 6.49, 37.95], [-1.83, 5.23, 35.78], [-2.72, 7.75, 35.78], [-4.5, 5.23, 35.78], [-5.39, 3.97, 33.61], [-2.72, 3.97, 33.61], [-0.94, 6.49, 33.61], [-1.83, 5.22, 31.48], [-2.72, 7.77, 31.37], [-4.49, 5.24, 31.38], [-5.45, 4.04, 29.2], [-2.66, 3.9, 29.23], [-0.81, 6.61, 29.43], [-1.79, 5.46, 27.41], [-2.98, 7.56, 27.56], [-4.06, 4.94, 26.63]], "relaxed_positions_A": [[0.0, 5.03, 7.01], [-1.78, 6.25, 6.76], [-5.34, 3.82, 6.75], [-1.78, 7.55, 8.41], [-3.56, 3.76, 8.58], [-3.56, 6.3, 8.58], [-3.56, 5.04, 10.43], [-1.78, 6.3, 10.36], [-5.34, 3.78, 10.36], [-1.78, 7.56, 12.15], [-3.56, 8.82, 12.15], [0.0, 6.3, 12.15], [-3.56, 5.04, 13.93], [-1.78, 6.3, 13.93], [-1.78, 8.82, 13.93], [-1.78, 7.56, 15.71], [-3.56, 8.82, 15.71], [-3.56, 6.3, 15.71], [-3.56, 5.04, 17.49], [-1.78, 6.3, 17.49], [-1.78, 8.82, 17.49], [-1.78, 7.56, 19.27], [-3.56, 8.82, 19.27], [-3.56, 6.3, 19.27], [-3.55, 5.07, 21.0], [-1.8, 6.53, 21.08], [-5.33, 4.02, 21.02], [-1.8, 7.41, 23.08], [-3.56, 8.6, 22.82], [-3.52, 6.07, 22.9], [-3.64, 4.83, 24.49], [-1.72, 6.23, 24.8], [-1.84, 8.81, 24.64], [-3.56, 5.03, 7.01], [-5.34, 6.25, 6.76], [1.78, 3.82, 6.75], [-5.34, 7.55, 8.41], [-3.56, 8.8, 8.58], [0.0, 1.26, 8.58], [3.56, 5.04, 10.43], [-5.34, 6.3, 10.36], [1.78, 3.78, 10.36], [1.78, 2.52, 12.15], [0.0, 3.78, 12.15], [-3.56, 6.3, 12.15], [0.0, 0.0, 13.93], [-5.34, 6.3, 13.93], [1.78, 3.78, 13.93], [1.78, 2.52, 15.71], [0.0, 3.78, 15.71], [0.0, 1.26, 15.71], [0.0, 0.0, 17.49], [-5.34, 6.3, 17.49], [1.78, 3.78, 17.49], [1.78, 2.52, 19.27], [0.0, 3.78, 19.27], [0.0, 1.26, 19.27], [0.0, 0.0, 21.02], [-5.31, 6.52, 21.09], [1.76, 4.0, 21.06], [-5.32, 7.47, 22.96], [-0.0, 3.56, 22.93], [0.02, 1.07, 22.84], [-3.56, 9.99, 24.5], [-5.33, 6.25, 24.65], [1.84, 3.76, 24.68], [-3.56, 10.07, 7.01], [1.78, 6.25, 6.76], [-1.78, 3.82, 6.75], [-1.78, 2.52, 8.41], [0.0, 3.76, 8.58], [0.0, 6.3, 8.58], [-0.0, 5.04, 10.43], [-1.78, 1.26, 10.36], [-1.78, 3.78, 10.36], [-1.78, 2.52, 12.15], [-3.56, 3.78, 12.15], [0.0, 1.26, 12.15], [0.0, 5.04, 13.93], [-1.78, 1.26, 13.93], [-1.78, 3.78, 13.93], [-1.78, 2.52, 15.71], [-3.56, 3.78, 15.71], [0.0, 6.3, 15.71], [0.0, 5.04, 17.49], [-1.78, 1.26, 17.49], [-1.78, 3.78, 17.49], [-1.78, 2.52, 19.27], [-3.56, 3.78, 19.27], [0.0, 6.3, 19.27], [-0.01, 5.09, 20.99], [-1.8, 1.48, 21.1], [-1.78, 4.0, 21.06], [-1.78, 2.43, 23.02], [-3.56, 3.53, 22.9], [-0.06, 6.09, 22.84], [0.05, 4.93, 24.47], [1.76, 6.22, 24.61], [-1.8, 3.8, 24.82], [1.73, 2.72, 44.31], [0.77, 5.14, 44.39], [-0.87, 2.82, 44.4], [-1.83, 1.46, 42.34], [0.85, 1.47, 42.26], [2.62, 3.98, 42.26], [1.73, 2.72, 40.07], [0.85, 5.25, 40.11], [-0.94, 2.72, 40.11], [-1.83, 1.46, 37.91], [0.84, 1.46, 37.91], [2.62, 3.98, 37.91], [1.73, 2.72, 35.74], [0.84, 5.24, 35.74], [-0.94, 2.72, 35.74], [-1.83, 1.46, 33.56], [0.84, 1.46, 33.56], [2.62, 3.98, 33.56], [1.74, 2.73, 31.38], [0.85, 5.25, 31.38], [-0.95, 2.69, 31.34], [-1.79, 1.37, 29.18], [0.8, 1.52, 29.22], [2.53, 4.03, 29.29], [-5.39, 7.5, 26.89], [0.47, 4.82, 26.67], [0.01, 0.24, 26.6], [-1.83, 5.24, 44.31], [-2.79, 7.66, 44.39], [-4.43, 5.34, 44.4], [-5.39, 3.98, 42.34], [-2.71, 3.99, 42.26], [-0.94, 6.49, 42.26], [-1.83, 5.24, 40.07], [-2.72, 7.77, 40.11], [-4.5, 5.24, 40.11], [-5.39, 3.98, 37.91], [-2.72, 3.98, 37.91], [-0.94, 6.5, 37.91], [-1.83, 5.24, 35.74], [-2.72, 7.76, 35.74], [-4.5, 5.24, 35.74], [-5.39, 3.98, 33.56], [-2.72, 3.98, 33.56], [-0.94, 6.5, 33.56], [-1.83, 5.24, 31.42], [-2.71, 7.79, 31.36], [-4.5, 5.25, 31.36], [-5.44, 4.07, 29.13], [-2.67, 3.91, 29.23], [-0.8, 6.62, 29.4], [-1.79, 5.44, 27.36], [-3.05, 7.47, 27.69], [-4.08, 4.92, 26.65]], "largest_force_eV_per_A": 0.035}, "notes_on_the_results": {"warnings": ["The joined cell has rearranged, moving an atom of F in BaF₂ by 2.7 Å, and another search could end elsewhere."]}, "run_times": ["structure search with the learned potential PET-MAD and D3 (153 atoms): 475 s on 16 vCPUs (AMD EPYC).", "r²SCAN+rVV10 potentials and edges of a bulk crystal in our DFT code, 2 runs (3 atoms): 7 to 10 s each on 16 vCPUs (AMD EPYC, Intel Xeon).", "HSE06 band edges of a bulk crystal in our DFT code, 2 runs (3 atoms): 6 to 8 s each on 16 vCPUs (AMD EPYC, Intel Xeon).", "r²SCAN+rVV10 relaxation of a slab in our DFT code, 3 runs (54 to 153 atoms): 31 to 576 s each on 16 vCPUs (AMD EPYC).", "r²SCAN+rVV10 single point of a slab in our DFT code, 3 runs (54 to 153 atoms): 37 to 320 s each on 16 vCPUs (AMD EPYC, Intel Xeon)."]}